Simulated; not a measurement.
{"series": "Selective deposition: ZnEt₂ [diethylzinc] on a layer of aniline on each surface", "what_changes": "the surface", "about": "These values are gathered from the members' own records, and the series may have further members that aren't given here. A pair of members is compared in the methods that have both. The methods disagree on it if two put it in opposite orders, each by more than any stated margin, and it's otherwise too close to tell if one is within that margin. Signs are counted likewise. A percentage is null where the mean size is within the margin. Agreement between methods doesn't show that they're right.", "quantities": [{"quantity": "the whole precursor's adsorption energy on the full layer, in eV", "methods_and_checks": ["Plane-wave PAW DFT on slabs in the DFT code. Learned potentials proposed the structures, r²SCAN+rVV10 converged them, and any other method is a single point on those. Energies have no zero-point terms. Each member has the fastest of its searched reactions, by transition-state theory at 250 °C and 10 Pa, so the sort can change along the series. A product can fall back until its by-product leaves, or until a further step uses it up, which is assumed to take a second. An H atom that splits off an arriving molecule on a metal is assumed not to return. The layer is one packing in a small periodic cell, on an ideal slab, and a missing molecule repeats in every cell. A real layer has a range of gaps, and boundaries and dirt, and can spread aside to make room. A co-reactant can also change it, as by hydrolysing a silane's remaining ligands. So these numbers don't say whether a real film grows. No barrier in a layer has been checked against a measurement. Forty cases on layers were searched again, from another seed and with twice the effort. In r²SCAN+rVV10, 76 bound states moved by 0.06 eV on average (5% of the binding), and three were lower by 0.2 to 0.9 eV. 126 reactions' tops moved by 0.15 eV (13% of their mean distance from the gas's level): 12 were lower by 0.2 to 1.3 eV, and 14 higher by 0.2 to 1.0. So the fastest rate at 250 °C moved over a hundredfold on 17 of 75 faces. Both searches share their potentials and their rules for sites, and can miss the same path. These are calculated steps on ideal slabs, and no forecast of whether or where a film grows, even where the methods agree. A rule that we built on such steps called 22 of 50 published cases of selective deposition rightly (44%), where always saying “no selectivity” gets 25."], "members": [{"member": "amorphous Al₂O₃ with 7.2 OH per nm²", "r²SCAN+rVV10": -0.5, "rev-vdW-DF2": -0.4, "optB88-vdW": -0.59, "HSE06-D3(BJ)": -0.5, "ωB97M-V": -0.54}, {"member": "amorphous HfO₂ with 6.7 OH per nm²", "r²SCAN+rVV10": -0.62, "rev-vdW-DF2": -0.46, "optB88-vdW": -0.68, "HSE06-D3(BJ)": -0.62, "ωB97M-V": -0.68}, {"member": "bare Mo(110)", "r²SCAN+rVV10": -0.65, "rev-vdW-DF2": -0.53, "optB88-vdW": -0.7}, {"member": "bare TiN(100)", "r²SCAN+rVV10": -0.51, "rev-vdW-DF2": -0.38, "optB88-vdW": -0.56}], "agreement": {"margin": 0.1, "all methods": {"on_each_member's_sign": {"agree": 4, "disagree": 0}, "on_each_pair's_order": {"agree": 2, "disagree": 0, "too_close_to_tell": 4}}, "rev-vdW-DF2 against r²SCAN+rVV10": {"on_each_member's_sign": {"agree": 4, "disagree": 0}, "on_each_pair's_order": {"agree": 2, "disagree": 0, "too_close_to_tell": 4}, "mean_difference": 0.128, "mean_absolute_difference_as_percent_of_the_mean_size": 22.4, "mean_absolute_difference_in_changes_between_members_as_percent_of_their_mean_size": null}, "optB88-vdW against r²SCAN+rVV10": {"on_each_member's_sign": {"agree": 4, "disagree": 0}, "on_each_pair's_order": {"agree": 3, "disagree": 0, "too_close_to_tell": 3}, "mean_difference": -0.0625, "mean_absolute_difference_as_percent_of_the_mean_size": 11.0, "mean_absolute_difference_in_changes_between_members_as_percent_of_their_mean_size": null}, "HSE06-D3(BJ) against r²SCAN+rVV10": {"on_each_member's_sign": {"agree": 2, "disagree": 0}, "on_each_pair's_order": {"agree": 1, "disagree": 0}, "mean_difference": 0.0, "mean_absolute_difference_as_percent_of_the_mean_size": 0.0, "mean_absolute_difference_in_changes_between_members_as_percent_of_their_mean_size": 0.0}, "ωB97M-V against r²SCAN+rVV10": {"on_each_member's_sign": {"agree": 2, "disagree": 0}, "on_each_pair's_order": {"agree": 1, "disagree": 0}, "mean_difference": -0.05, "mean_absolute_difference_as_percent_of_the_mean_size": 8.9, "mean_absolute_difference_in_changes_between_members_as_percent_of_their_mean_size": 16.7}}}, {"quantity": "the energy of the fastest reaction's top on the full layer, from the reactants, in eV", "methods_and_checks": ["Plane-wave PAW DFT on slabs in the DFT code. Learned potentials proposed the structures, r²SCAN+rVV10 converged them, and any other method is a single point on those. Energies have no zero-point terms. Each member has the fastest of its searched reactions, by transition-state theory at 250 °C and 10 Pa, so the sort can change along the series. A product can fall back until its by-product leaves, or until a further step uses it up, which is assumed to take a second. An H atom that splits off an arriving molecule on a metal is assumed not to return. The layer is one packing in a small periodic cell, on an ideal slab, and a missing molecule repeats in every cell. A real layer has a range of gaps, and boundaries and dirt, and can spread aside to make room. A co-reactant can also change it, as by hydrolysing a silane's remaining ligands. So these numbers don't say whether a real film grows. No barrier in a layer has been checked against a measurement. Forty cases on layers were searched again, from another seed and with twice the effort. In r²SCAN+rVV10, 76 bound states moved by 0.06 eV on average (5% of the binding), and three were lower by 0.2 to 0.9 eV. 126 reactions' tops moved by 0.15 eV (13% of their mean distance from the gas's level): 12 were lower by 0.2 to 1.3 eV, and 14 higher by 0.2 to 1.0. So the fastest rate at 250 °C moved over a hundredfold on 17 of 75 faces. Both searches share their potentials and their rules for sites, and can miss the same path. These are calculated steps on ideal slabs, and no forecast of whether or where a film grows, even where the methods agree. A rule that we built on such steps called 22 of 50 published cases of selective deposition rightly (44%), where always saying “no selectivity” gets 25."], "members": [{"member": "amorphous Al₂O₃ with 7.2 OH per nm²", "note": "O–H* + ZnEt₂ → O–ZnEt* + C₂H₆.", "r²SCAN+rVV10": 1.36, "rev-vdW-DF2": 1.74, "optB88-vdW": 1.51, "HSE06-D3(BJ)": 1.51, "ωB97M-V": 1.37}, {"member": "amorphous HfO₂ with 6.7 OH per nm²", "note": "O–H* + ZnEt₂ → O–ZnEt* + C₂H₆. Somewhere on its path other bonds changed too, or an inhibitor was pushed up.", "r²SCAN+rVV10": 0.67, "rev-vdW-DF2": 0.92, "optB88-vdW": 0.69, "HSE06-D3(BJ)": 0.83, "ωB97M-V": 0.78}, {"member": "bare Mo(110)", "note": "[C₆H₅N]H* + ZnEt₂ → [C₆H₅N]ZnEt* + C₂H₆, where the inhibitor's group is in square brackets.", "r²SCAN+rVV10": 0.76, "rev-vdW-DF2": 1.01, "optB88-vdW": 0.91}, {"member": "bare TiN(100)", "note": "[C₆H₆N]* + ZnEt₂ → Et* + [C₆H₆N]ZnEt, where the inhibitor's group is in square brackets. Its top is a constrained structure, and no saddle.", "r²SCAN+rVV10": 1.41, "rev-vdW-DF2": 1.86, "optB88-vdW": 1.66}], "agreement": {"margin": 0.1, "all methods": {"on_each_member's_sign": {"agree": 4, "disagree": 0}, "on_each_pair's_order": {"agree": 4, "disagree": 0, "too_close_to_tell": 2}}, "rev-vdW-DF2 against r²SCAN+rVV10": {"on_each_member's_sign": {"agree": 4, "disagree": 0}, "on_each_pair's_order": {"agree": 4, "disagree": 0, "too_close_to_tell": 2}, "mean_difference": 0.333, "mean_absolute_difference_as_percent_of_the_mean_size": 31.7, "mean_absolute_difference_in_changes_between_members_as_percent_of_their_mean_size": 25.9}, "optB88-vdW against r²SCAN+rVV10": {"on_each_member's_sign": {"agree": 4, "disagree": 0}, "on_each_pair's_order": {"agree": 4, "disagree": 0, "too_close_to_tell": 2}, "mean_difference": 0.142, "mean_absolute_difference_as_percent_of_the_mean_size": 13.6, "mean_absolute_difference_in_changes_between_members_as_percent_of_their_mean_size": 24.5}, "HSE06-D3(BJ) against r²SCAN+rVV10": {"on_each_member's_sign": {"agree": 2, "disagree": 0}, "on_each_pair's_order": {"agree": 1, "disagree": 0}, "mean_difference": 0.155, "mean_absolute_difference_as_percent_of_the_mean_size": 15.3, "mean_absolute_difference_in_changes_between_members_as_percent_of_their_mean_size": 1.4}, "ωB97M-V against r²SCAN+rVV10": {"on_each_member's_sign": {"agree": 2, "disagree": 0}, "on_each_pair's_order": {"agree": 1, "disagree": 0}, "mean_difference": 0.06, "mean_absolute_difference_as_percent_of_the_mean_size": 5.9, "mean_absolute_difference_in_changes_between_members_as_percent_of_their_mean_size": 14.5}}}, {"quantity": "the whole precursor's adsorption energy on the layer with one molecule missing, in eV", "methods_and_checks": ["Plane-wave PAW DFT on slabs in the DFT code. Learned potentials proposed the structures, r²SCAN+rVV10 converged them, and any other method is a single point on those. Energies have no zero-point terms. Each member has the fastest of its searched reactions, by transition-state theory at 250 °C and 10 Pa, so the sort can change along the series. A product can fall back until its by-product leaves, or until a further step uses it up, which is assumed to take a second. An H atom that splits off an arriving molecule on a metal is assumed not to return. The layer is one packing in a small periodic cell, on an ideal slab, and a missing molecule repeats in every cell. A real layer has a range of gaps, and boundaries and dirt, and can spread aside to make room. A co-reactant can also change it, as by hydrolysing a silane's remaining ligands. So these numbers don't say whether a real film grows. No barrier in a layer has been checked against a measurement. Forty cases on layers were searched again, from another seed and with twice the effort. In r²SCAN+rVV10, 76 bound states moved by 0.06 eV on average (5% of the binding), and three were lower by 0.2 to 0.9 eV. 126 reactions' tops moved by 0.15 eV (13% of their mean distance from the gas's level): 12 were lower by 0.2 to 1.3 eV, and 14 higher by 0.2 to 1.0. So the fastest rate at 250 °C moved over a hundredfold on 17 of 75 faces. Both searches share their potentials and their rules for sites, and can miss the same path. These are calculated steps on ideal slabs, and no forecast of whether or where a film grows, even where the methods agree. A rule that we built on such steps called 22 of 50 published cases of selective deposition rightly (44%), where always saying “no selectivity” gets 25."], "members": [{"member": "amorphous Al₂O₃ with 7.2 OH per nm²", "r²SCAN+rVV10": -0.62, "rev-vdW-DF2": -0.49, "optB88-vdW": -0.7, "HSE06-D3(BJ)": -0.63, "ωB97M-V": -0.67}, {"member": "amorphous HfO₂ with 6.7 OH per nm²", "r²SCAN+rVV10": -0.8, "rev-vdW-DF2": -0.56, "optB88-vdW": -0.82, "HSE06-D3(BJ)": -0.8, "ωB97M-V": -0.89}, {"member": "bare Mo(110)", "r²SCAN+rVV10": -1.95, "rev-vdW-DF2": -1.55, "optB88-vdW": -1.62}, {"member": "bare TiN(100)", "r²SCAN+rVV10": -1.01, "rev-vdW-DF2": -0.72, "optB88-vdW": -0.96}], "agreement": {"margin": 0.1, "all methods": {"on_each_member's_sign": {"agree": 4, "disagree": 0}, "on_each_pair's_order": {"agree": 5, "disagree": 0, "too_close_to_tell": 1}}, "rev-vdW-DF2 against r²SCAN+rVV10": {"on_each_member's_sign": {"agree": 4, "disagree": 0}, "on_each_pair's_order": {"agree": 5, "disagree": 0, "too_close_to_tell": 1}, "mean_difference": 0.265, "mean_absolute_difference_as_percent_of_the_mean_size": 24.2, "mean_absolute_difference_in_changes_between_members_as_percent_of_their_mean_size": 20.5}, "optB88-vdW against r²SCAN+rVV10": {"on_each_member's_sign": {"agree": 4, "disagree": 0}, "on_each_pair's_order": {"agree": 6, "disagree": 0}, "mean_difference": 0.07, "mean_absolute_difference_as_percent_of_the_mean_size": 11.0, "mean_absolute_difference_in_changes_between_members_as_percent_of_their_mean_size": 31.0}, "HSE06-D3(BJ) against r²SCAN+rVV10": {"on_each_member's_sign": {"agree": 2, "disagree": 0}, "on_each_pair's_order": {"agree": 1, "disagree": 0}, "mean_difference": -0.005, "mean_absolute_difference_as_percent_of_the_mean_size": 0.7, "mean_absolute_difference_in_changes_between_members_as_percent_of_their_mean_size": 5.6}, "ωB97M-V against r²SCAN+rVV10": {"on_each_member's_sign": {"agree": 2, "disagree": 0}, "on_each_pair's_order": {"agree": 1, "disagree": 0}, "mean_difference": -0.07, "mean_absolute_difference_as_percent_of_the_mean_size": 9.9, "mean_absolute_difference_in_changes_between_members_as_percent_of_their_mean_size": 22.2}}}, {"quantity": "the energy of the fastest reaction's top on the layer with one molecule missing, from the reactants, in eV", "methods_and_checks": ["Plane-wave PAW DFT on slabs in the DFT code. Learned potentials proposed the structures, r²SCAN+rVV10 converged them, and any other method is a single point on those. Energies have no zero-point terms. Each member has the fastest of its searched reactions, by transition-state theory at 250 °C and 10 Pa, so the sort can change along the series. A product can fall back until its by-product leaves, or until a further step uses it up, which is assumed to take a second. An H atom that splits off an arriving molecule on a metal is assumed not to return. The layer is one packing in a small periodic cell, on an ideal slab, and a missing molecule repeats in every cell. A real layer has a range of gaps, and boundaries and dirt, and can spread aside to make room. A co-reactant can also change it, as by hydrolysing a silane's remaining ligands. So these numbers don't say whether a real film grows. No barrier in a layer has been checked against a measurement. Forty cases on layers were searched again, from another seed and with twice the effort. In r²SCAN+rVV10, 76 bound states moved by 0.06 eV on average (5% of the binding), and three were lower by 0.2 to 0.9 eV. 126 reactions' tops moved by 0.15 eV (13% of their mean distance from the gas's level): 12 were lower by 0.2 to 1.3 eV, and 14 higher by 0.2 to 1.0. So the fastest rate at 250 °C moved over a hundredfold on 17 of 75 faces. Both searches share their potentials and their rules for sites, and can miss the same path. These are calculated steps on ideal slabs, and no forecast of whether or where a film grows, even where the methods agree. A rule that we built on such steps called 22 of 50 published cases of selective deposition rightly (44%), where always saying “no selectivity” gets 25."], "members": [{"member": "amorphous Al₂O₃ with 7.2 OH per nm²", "note": "O–H* + ZnEt₂ → O–ZnEt* + C₂H₆.", "r²SCAN+rVV10": 0.22, "rev-vdW-DF2": 0.52, "optB88-vdW": 0.28, "HSE06-D3(BJ)": 0.27, "ωB97M-V": 0.25}, {"member": "amorphous HfO₂ with 6.7 OH per nm²", "note": "O–H* + ZnEt₂ → O–ZnEt* + C₂H₆.", "r²SCAN+rVV10": -0.24, "rev-vdW-DF2": 0.13, "optB88-vdW": -0.13, "HSE06-D3(BJ)": -0.16, "ωB97M-V": -0.19}, {"member": "bare Mo(110)", "note": "ZnEt₂ → its products* (Zn–C parted). It's taken to have no barrier, which DFT didn't test."}, {"member": "bare TiN(100)", "note": "ZnEt₂ → ZnEt* + Et*.", "r²SCAN+rVV10": -0.34, "rev-vdW-DF2": -0.03, "optB88-vdW": -0.26}], "agreement": {"margin": 0.1, "all methods": {"on_each_member's_sign": {"agree": 1, "disagree": 1, "too_close_to_tell": 1}, "on_each_pair's_order": {"agree": 2, "disagree": 0, "too_close_to_tell": 1}}, "rev-vdW-DF2 against r²SCAN+rVV10": {"on_each_member's_sign": {"agree": 1, "disagree": 1, "too_close_to_tell": 1}, "on_each_pair's_order": {"agree": 2, "disagree": 0, "too_close_to_tell": 1}, "mean_difference": 0.327, "mean_absolute_difference_as_percent_of_the_mean_size": 122.5, "mean_absolute_difference_in_changes_between_members_as_percent_of_their_mean_size": 12.5}, "optB88-vdW against r²SCAN+rVV10": {"on_each_member's_sign": {"agree": 3, "disagree": 0}, "on_each_pair's_order": {"agree": 2, "disagree": 0, "too_close_to_tell": 1}, "mean_difference": 0.0833, "mean_absolute_difference_as_percent_of_the_mean_size": 31.2, "mean_absolute_difference_in_changes_between_members_as_percent_of_their_mean_size": 8.9}, "HSE06-D3(BJ) against r²SCAN+rVV10": {"on_each_member's_sign": {"agree": 2, "disagree": 0}, "on_each_pair's_order": {"agree": 1, "disagree": 0}, "mean_difference": 0.065, "mean_absolute_difference_as_percent_of_the_mean_size": 28.3, "mean_absolute_difference_in_changes_between_members_as_percent_of_their_mean_size": 6.5}, "ωB97M-V against r²SCAN+rVV10": {"on_each_member's_sign": {"agree": 2, "disagree": 0}, "on_each_pair's_order": {"agree": 1, "disagree": 0}, "mean_difference": 0.04, "mean_absolute_difference_as_percent_of_the_mean_size": 17.4, "mean_absolute_difference_in_changes_between_members_as_percent_of_their_mean_size": 4.3}}}]}